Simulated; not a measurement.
{"material": "I4mm Pb₂ZrTiO₆(110) [perovskite (100)] on Fd-3m Co₃O₄(100)", "family": "junctions of semiconductors and insulators", "design": {"substrate": "Co3O4", "film": "Pb2ZrTiO6", "fit": 1}, "method": "One abrupt interface between two stoichiometric slabs in vacuum, at 0 K, with the film strained to the substrate. Indices are on the axes of each space group's standard setting. Each crystal was relaxed beforehand in r²SCAN+rVV10 in VASP. The learned potential PET-MAD ranked its faces and endings, and with D3 chose the arrangement, and but for magnetic metals and some other magnets set the film's thinning and inner displacements and each slab's far face, which DFT holds as they are. r²SCAN+rVV10 in our DFT code (PAW, 480 eV, dipole correction) relaxed up to 6 Å on each side of the interface, and the same atoms of each slab alone, for up to three pairs of endings. The values are those of the pair with the highest work of separation less the cost of its two cuts, which is the potential's less what the bare slabs gain in DFT. Band edges are those of the unstrained bulk crystals in HSE06, plus any spin–orbit shift, lined up by the atoms' potentials in each slab's middle, and followed to the interface along any field there. The spin–orbit shifts of Pb₂ZrTiO₆ are HSE06's own, on that build. They're how far the whole zone's edges move, against the mean potential, when the coupling is turned on.", "check_against_measurements": {"summary": "The valence offsets were compared with published measurements on 103 pairs, whatever face was measured, and the conduction offsets on 40, many of them derived from measured gaps. They were 0.91 and 0.93 eV off (root mean square). Half of the valence offsets were within 0.38 eV, but 19 missed by over 1 eV, and the worst by 3.9 eV. Sorted afterwards, those with a face that is said to be made neutral by a partly filled plane, or with a warning of a field, did no better than predicting no change, and those with a gap of over 6 eV were about 1.2 eV off. The work and the dipole are unchecked. About a fifth of the library was added after this comparison: most of its magnets, ordered alloys and semimetals, every crystal of over 24 atoms, and those with Pr, Nd or a noble gas.", "properties": {"valence offset": {"bar": "missed, with a mean error in a change of 0.92 eV, against a bar of 0.35 and 1.76 for predicting no change", "least_change_taken_as_resolved": "0.95 eV"}, "conduction offset": {"bar": "missed, with a mean error in a change of 0.70 eV, against a bar of 0.35 and 1.42 for predicting no change", "least_change_taken_as_resolved": "0.95 eV"}}}, "known_limit": "Our DFT code often warns that a k-mesh, which is shifted off Γ, lacks the crystal's symmetry. For 107 bulk crystals with that warning, the HSE06 gaps were within 0.1 eV of VASP's. Its effect on the slabs is untested.", "warnings": ["HSE06 can miss a magnet's gap by over 1 eV. It makes those of iron(III)'s and chromium(III)'s oxides too wide, and those of manganese(II)'s compounds too narrow.", "Pb₂ZrTiO₆ is a small ordered cell, which stands for a crystal whose mixed atoms are usually disordered. Its gap and band edges may differ from a random one's by a few tenths of an eV.", "Nothing tests how far the two crystals would react in time, or whether this interface could be grown. Other faces, endings or oxygen contents can give very different values."], "caution": "Some of these results are doubtful; see the notes after them.", "substrate": {"formula": "Co3O4", "space_group": "Fd-3m", "lattice_lengths_A": [8.024, 8.024, 8.024], "face": "(100)", "cells_in_the_ending": 1, "outer_planes_before_relaxing": "CoO₂, Co at 1.1 Å, Co₂O₄ at 2.1 Å (the cut goes through a plane of Co₂O₄, and leaves it partly filled, with CoO₂)", "on_the_relaxed_bare_face": "each element's outermost atom lies at a depth of 0.0 Å for O and 0.3 Å for Co", "space_group_note": "The group is that without the spins. The cell was relaxed in a magnetic order of lower symmetry.", "hse06_gap_eV": 3.2, "r2scan_rvv10_gap_without_spin_orbit_coupling_eV": 1.04, "spin_orbit_coupling_included": false, "bare_ionisation_energy_eV": 7.34, "bare_electron_affinity_eV": 4.14}, "film": {"formula": "Pb2ZrTiO6", "space_group": "I4mm", "lattice_lengths_A": [5.683, 5.683, 8.287], "face": "(110)", "cells_in_the_ending": 1, "outer_planes_before_relaxing": "ZrTiO₄, Pb₂O₂ at 2.0 Å", "on_the_relaxed_bare_face": "each element's outermost atom lies at a depth of 0.0 Å for O, 0.1 Å for Zr, 0.2 Å for Ti and 1.8 Å for Pb", "note": "The lattice lengths are the unstrained crystal's, and the bare levels the strained film's.", "hse06_gap_eV": 3.11, "r2scan_rvv10_gap_without_spin_orbit_coupling_eV": 2.58, "spin_orbit_coupling_included": true, "bare_ionisation_energy_eV": 5.81, "bare_electron_affinity_eV": 2.7}, "fit": "1 cell of Pb₂ZrTiO₆(110) on 1 of Co₃O₄(100), with [1-11] along [011], in 32.2 Å² and 127 atoms; the film is strained by −0.2% and −3.2% in the plane and +1.5% along its normal", "values": {"valence_offset_eV": null, "conduction_offset_eV": null, "work_of_separation_J_per_m2": null, "shortest_distance_across_A": null, "interface_dipole_eV": null, "alignment": null}, "standard_errors": {}, "definitions": {"valence_offset_eV": "The film's valence edge less the substrate's.", "conduction_offset_eV": "The film's conduction edge less the substrate's.", "work_of_separation_J_per_m2": "The energy to part the interface into two relaxed slabs, with the film still strained.", "shortest_distance_across_A": "The shortest distance between an atom of the substrate and one of the film.", "interface_dipole_eV": "How far joining raises the film's levels against the substrate's, from where a common vacuum level puts them."}, "search": ["Co₃O₄ ends, before relaxing and in one cell of its face, in CoO₂, Co at 1.1 Å, Co₂O₄ at 2.1 Å (the cut goes through a plane of Co₂O₄, and leaves it partly filled, with CoO₂)", "Pb₂ZrTiO₆ ends, before relaxing and in one cell of its face, in ZrTiO₄, Pb₂O₂ at 2.0 Å", "Pb₂ZrTiO₆'s indices are on its ordered cell's axes, and its (110) is the (100) face of its parent perovskite", "the potential has no spin, and was given Ni in place of Co", "in the search, magnetic Co₃O₄ kept its bulk's structure throughout"], "other_endings": null, "bonding": null, "magnetism": ["bulk Co₃O₄ is antiferromagnetic, with 2.5 µB on Co, which came lowest from 2 collinear starts in VASP's r²SCAN before it was relaxed, by 16 meV for each magnetic atom; longer and non-collinear orders weren't tried, and the real crystal's may differ", "in our DFT code's spheres, which differ from VASP's, its magnetic atoms nearest the interface have 2.2 µB on Co, against 2.3 µB on Co at the bare face; inside the slab they have 2.3 µB on Co", "Co₃O₄'s cells are counted as magnetic ones, and its slab's moments needn't cancel", "with spins started as in the bulk, the joined cell has −1.0 µB, and its parts −3.0"], "moments_of_the_structures_atoms_bohr_magnetons": [-0.51, 0.7, 0.01, -2.51, 0.11, -0.02, -0.04, -0.02, -0.09, -0.07, 2.3, -0.06, -0.06, -0.0, -0.0, 0.04, 0.04, -2.34, 0.05, 0.05, -0.0, -0.0, -0.05, -0.05, 2.33, -0.05, -0.05, -0.0, -0.0, 0.05, 0.05, -2.33, 0.05, 0.05, -0.0, -0.0, -0.05, -0.05, 2.33, -0.05, -0.05, -0.0, -0.0, 0.05, 0.05, -2.33, 0.05, 0.05, 0.0, -0.0, -0.05, -0.05, 2.33, -0.05, -0.05, -0.0, -0.0, 0.05, 0.05, -2.33, 0.05, 0.05, -0.01, -0.0, -0.07, -0.05, 2.32, -0.04, -0.06, 0.03, -0.07, 0.04, 0.15, -2.24, 0.09, 1.49, -0.04, -0.0, -0.0, -0.0, -0.0, 0.0, -0.0, 0.0, 0.0, 0.0, 0.0, 0.0, 0.0, -0.0, 0.0, 0.0, 0.0, 0.0, 0.0, 0.0, 0.0, 0.0, 0.0, 0.0, 0.0, 0.0, -0.0, 0.0, 0.0, 0.0, 0.0, 0.0, 0.0, 0.0, 0.0, -0.0, 0.0, 0.0, -0.0, 0.0, 0.0, -0.0, 0.0, 0.0, -0.0, -0.0, -0.01, 0.1, -0.01, 0.01, 0.01], "structure": {"cell_A": [[5.674, 0.0, 0.0], [0.0, 5.674, 0.0], [0.0, 0.0, 56.0]], "symbols": "O Co O Co O O Co Co O O Co O O Co Co O O Co O O Co Co O O Co O O Co Co O O Co O O Co Co O O Co O O Co Co O O Co O O Co Co O O Co O O Co Co O O Co O O Co Co O O Co O O Co Co O O Co O Co O O Pb Pb O Zr Ti O O O O O Pb Pb O Zr Ti O O O O O Pb Pb O Zr Ti O O O O O Pb Pb O Zr Ti O O O O O Pb Pb O Zr Ti O O O O", "substrate_atoms": 77, "positions_from_the_learned_potential_A": [[4.11, 5.67, 6.76], [2.84, 1.42, 6.87], [1.56, 2.84, 6.97], [-0.0, 5.67, 7.87], [2.84, 4.11, 8.77], [2.84, 1.56, 8.77], [1.42, 2.84, 8.87], [4.26, 2.84, 8.87], [-0.0, 1.56, 8.98], [-0.0, 4.11, 8.98], [2.84, 5.67, 9.88], [4.4, 2.84, 10.78], [1.27, 2.84, 10.78], [0.0, 4.26, 10.88], [5.67, 1.42, 10.88], [1.27, 5.67, 10.98], [4.4, 5.67, 10.98], [2.84, 2.84, 11.88], [0.0, 1.27, 12.78], [0.0, 4.4, 12.78], [4.26, 5.67, 12.88], [1.42, -0.0, 12.88], [2.84, 4.4, 12.99], [2.84, 1.27, 12.99], [0.0, 2.84, 13.89], [1.56, -0.0, 14.79], [4.11, -0.0, 14.79], [2.84, 1.42, 14.89], [2.84, 4.26, 14.89], [4.11, 2.84, 14.99], [1.56, 2.84, 14.99], [5.67, -0.0, 15.89], [2.84, 4.11, 16.79], [2.84, 1.56, 16.79], [1.42, 2.84, 16.9], [4.26, 2.84, 16.9], [0.0, 1.56, 17.0], [0.0, 4.11, 17.0], [2.84, -0.0, 17.9], [4.4, 2.84, 18.8], [1.27, 2.84, 18.8], [-0.0, 4.26, 18.9], [-0.0, 1.42, 18.9], [1.27, -0.0, 19.01], [4.4, -0.0, 19.01], [2.84, 2.84, 19.91], [0.0, 1.27, 20.81], [0.0, 4.4, 20.81], [4.26, 5.67, 20.91], [1.42, -0.0, 20.91], [2.84, 4.4, 21.01], [2.84, 1.27, 21.01], [0.0, 2.84, 21.91], [1.56, -0.0, 22.81], [4.11, 5.67, 22.81], [2.84, 1.42, 22.91], [2.84, 4.26, 22.91], [4.11, 2.84, 23.02], [1.56, 2.84, 23.02], [0.0, 0.0, 23.92], [2.84, 4.11, 24.82], [2.84, 1.56, 24.82], [1.42, 2.84, 24.92], [4.26, 2.84, 24.92], [0.0, 1.56, 25.02], [0.0, 4.11, 25.02], [2.84, 5.67, 25.92], [4.4, 2.84, 26.82], [1.27, 2.84, 26.82], [0.0, 4.26, 26.93], [-0.0, 1.42, 26.93], [1.27, 5.67, 27.03], [4.4, 5.67, 27.03], [2.84, 2.84, 27.93], [0.0, 4.4, 28.83], [1.42, 5.67, 28.93], [2.84, 1.27, 29.04], [5.2, 4.0, 49.24], [5.4, 1.7, 49.22], [2.93, 4.57, 49.19], [3.12, 1.25, 49.12], [5.65, 4.28, 47.24], [2.77, 1.46, 47.28], [1.18, 0.21, 47.38], [4.51, 2.36, 47.14], [1.67, 2.96, 47.33], [3.83, 5.26, 47.17], [2.8, 1.21, 45.25], [2.85, 4.45, 45.16], [5.58, 1.61, 45.11], [5.57, 4.08, 45.14], [2.78, 1.44, 43.15], [5.6, 4.3, 43.15], [4.29, 2.72, 43.15], [1.36, 5.46, 43.15], [4.17, 5.48, 43.15], [1.22, 2.7, 43.15], [5.57, 4.06, 41.17], [5.64, 1.67, 41.16], [2.81, 4.51, 41.06], [2.75, 1.23, 41.05], [5.61, 4.28, 39.07], [2.77, 1.46, 39.07], [1.46, 5.55, 39.07], [4.2, 2.62, 39.07], [1.33, 2.64, 39.07], [4.05, 5.53, 39.07], [2.74, 1.23, 37.09], [2.81, 4.51, 37.08], [5.65, 1.67, 36.99], [5.58, 4.07, 36.98], [2.79, 1.45, 34.98], [5.64, 4.31, 34.94], [4.13, 2.92, 34.95], [1.48, 5.37, 35.12], [4.33, 5.65, 35.03], [1.1, 2.59, 35.06], [0.07, 4.21, 33.03], [0.05, 1.58, 32.9], [2.79, 4.42, 32.88], [2.53, 1.17, 32.95], [5.53, 4.24, 30.89], [2.81, 1.49, 30.99], [1.44, 5.62, 30.74], [4.13, 2.76, 31.11], [1.35, 2.7, 31.12], [4.13, 5.66, 31.23]], "relaxed_positions_A": [[4.11, 5.67, 6.76], [2.84, 1.42, 6.87], [1.56, 2.84, 6.97], [0.0, 5.67, 7.87], [2.84, 4.11, 8.77], [2.84, 1.56, 8.77], [1.42, 2.84, 8.87], [4.26, 2.84, 8.87], [0.0, 1.56, 8.98], [0.0, 4.11, 8.98], [2.84, 5.67, 9.88], [4.4, 2.84, 10.78], [1.27, 2.84, 10.78], [0.0, 4.26, 10.88], [5.67, 1.42, 10.88], [1.27, 5.67, 10.98], [4.4, 5.67, 10.98], [2.84, 2.84, 11.88], [0.0, 1.27, 12.78], [0.0, 4.4, 12.78], [4.26, 5.67, 12.88], [1.42, 0.0, 12.88], [2.84, 4.4, 12.99], [2.84, 1.27, 12.99], [0.0, 2.84, 13.89], [1.56, 0.0, 14.79], [4.11, 0.0, 14.79], [2.84, 1.42, 14.89], [2.84, 4.26, 14.89], [4.11, 2.84, 14.99], [1.56, 2.84, 14.99], [5.67, 0.0, 15.89], [2.84, 4.11, 16.79], [2.84, 1.56, 16.79], [1.42, 2.84, 16.9], [4.26, 2.84, 16.9], [0.0, 1.56, 17.0], [0.0, 4.11, 17.0], [2.84, 0.0, 17.9], [4.4, 2.84, 18.8], [1.27, 2.84, 18.8], [0.0, 4.26, 18.9], [0.0, 1.42, 18.9], [1.27, 0.0, 19.01], [4.4, 0.0, 19.01], [2.84, 2.84, 19.91], [0.0, 1.27, 20.81], [0.0, 4.4, 20.81], [4.26, 5.67, 20.91], [1.42, 0.0, 20.91], [2.84, 4.4, 21.01], [2.84, 1.27, 21.01], [0.0, 2.84, 21.91], [1.56, 0.0, 22.81], [4.11, 5.67, 22.81], [2.84, 1.42, 22.91], [2.84, 4.26, 22.91], [4.11, 2.84, 23.02], [1.56, 2.84, 23.02], [-0.0, -0.02, 23.91], [2.84, 4.11, 24.82], [2.84, 1.56, 24.82], [1.43, 2.84, 24.92], [4.26, 2.84, 24.91], [0.01, 1.58, 24.98], [0.0, 4.1, 25.03], [2.89, 5.66, 25.96], [4.41, 2.82, 26.82], [1.28, 2.83, 26.82], [-0.01, 4.25, 26.95], [-0.01, 1.38, 26.87], [1.28, 5.66, 27.04], [4.47, 5.69, 26.95], [2.86, 2.53, 27.84], [0.14, 4.29, 28.81], [1.39, 5.58, 28.92], [2.56, 1.25, 29.07], [5.15, 3.93, 49.26], [5.35, 1.63, 49.24], [2.87, 4.5, 49.22], [3.07, 1.18, 49.15], [5.6, 4.21, 47.27], [2.72, 1.38, 47.31], [1.13, 0.14, 47.41], [4.46, 2.29, 47.17], [1.62, 2.89, 47.36], [3.77, 5.19, 47.2], [2.74, 1.14, 45.28], [2.8, 4.38, 45.18], [5.52, 1.54, 45.13], [5.52, 4.01, 45.16], [2.73, 1.37, 43.18], [5.55, 4.23, 43.18], [4.24, 2.65, 43.18], [1.31, 5.39, 43.17], [4.12, 5.41, 43.18], [1.17, 2.63, 43.17], [5.52, 3.99, 41.19], [5.59, 1.6, 41.18], [2.76, 4.44, 41.09], [2.7, 1.16, 41.08], [5.56, 4.21, 39.1], [2.72, 1.39, 39.1], [1.41, 5.48, 39.1], [4.15, 2.55, 39.1], [1.28, 2.57, 39.1], [4.0, 5.46, 39.09], [2.69, 1.16, 37.12], [2.75, 4.44, 37.11], [5.59, 1.6, 37.01], [5.53, 3.99, 37.0], [2.74, 1.38, 35.05], [5.58, 4.23, 35.0], [4.08, 2.84, 34.93], [1.42, 5.31, 35.09], [4.26, 5.57, 35.03], [1.06, 2.54, 35.03], [-0.04, 4.14, 33.03], [0.01, 1.51, 32.98], [2.76, 4.33, 32.99], [2.5, 1.09, 32.97], [5.47, 4.13, 30.94], [2.76, 1.4, 31.07], [1.37, 5.53, 30.7], [4.05, 2.68, 30.99], [1.27, 2.61, 31.17], [4.06, 5.58, 31.16]], "largest_force_eV_per_A": 0.06}, "notes_on_the_results": {"warnings": ["Alone, the slab of Co₃O₄ has states deep in its gap, as a face that isn't fully reconstructed does. Its bare levels, the dipole and the work may therefore be far from a real surface's, and so may the line-up where the crystals hardly bond.", "In the joined cell, through much of the slab of Pb₂ZrTiO₆, some distances between neighbours have changed by about 0.3 Å beyond any strain, so it may no longer have the structure that is named.", "The comparison with measurements had no search of the whole zone, and took every spin–orbit shift from r²SCAN, so it doesn't test how the edges of Pb₂ZrTiO₆ are found here."], "why_null": "Values of valence_offset_eV, conduction_offset_eV, work_of_separation_J_per_m2, shortest_distance_across_A, interface_dipole_eV, alignment, other_endings and bonding that aren't known to be sound are left out."}, "run_times": ["structure search with the learned potential PET-MAD and D3 (127 atoms): 623 s on 16 vCPUs (AMD EPYC).", "r²SCAN+rVV10 potentials and edges of a bulk crystal in our DFT code, 2 runs (10 to 14 atoms): 7 to 15 s each on 16 vCPUs (AMD EPYC).", "HSE06 band edges of a bulk crystal in our DFT code, 2 runs (10 to 14 atoms): 31 to 39 s each on 16 vCPUs (AMD EPYC, Intel Xeon).", "r²SCAN+rVV10 relaxation of a slab in our DFT code, 9 runs (50 to 127 atoms): 36 to 5,745 s each on 16 vCPUs (AMD EPYC, Intel Xeon).", "r²SCAN+rVV10 single point of a slab in our DFT code, 5 runs (50 to 127 atoms): 20 to 550 s each on 16 vCPUs (AMD EPYC, Intel Xeon).", "HSE06 band edges of Co₃O₄, at listed points and over the zone, in our DFT code (14 atoms): 63 s on 16 vCPUs (AMD EPYC).", "HSE06 band edges of Pb₂ZrTiO₆, at listed points and over the zone, in our DFT code (10 atoms): 21 s on 16 vCPUs (AMD EPYC).", "HSE06 band edges of Pb₂ZrTiO₆ over the zone, without and with spin–orbit coupling, each started from r²SCAN, in our DFT code (10 atoms): 351 s on 16 vCPUs (Intel Xeon)."]}